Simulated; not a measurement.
{"series": "Adsorption of fluorinating gases on 4H-SiC(0001), with one H on each top Si atom", "what_changes": "the gas", "about": "These values are gathered from the members' own records, and the series may have further members that aren't given here. A pair of members is compared in the methods that have both. The methods disagree on it if two put it in opposite orders, each by more than any stated margin, and it's otherwise too close to tell if one is within that margin. Signs are counted likewise. A percentage is null where the mean size is within the margin. Agreement between methods doesn't show that they're right.", "quantities": [{"quantity": "adsorption energy, in eV", "methods_and_checks": ["Plane-wave PAW DFT, with one adsorbate in a periodic slab's cell. A learned potential proposed the poses, r²SCAN+rVV10 relaxed the best, and the other functionals took its lowest structure, which they relaxed again on metals and left as it was elsewhere, so another form may be lower in them. Each value is for the lowest structure found in which the adsorbate stays whole, counted from the clean slab and the free adsorbate, and is negative for binding. A member that reacted in every start, or in effect in its lowest structure, is missing. Reactions weren't searched for and no barrier was calculated, so a member with no remark on a lower product may be only metastable too. Members can also differ in their cell, as each one's coverage shows, and unlike surfaces in their slab's thickness and in how fully they're ended."], "members": [{"member": "HF", "note": "1.0 per nm²; no bond to the surface; its class is unchecked against measurements", "r²SCAN+rVV10": -0.11, "rev-vdW-DF2": -0.1, "RPBE-D3": -0.11, "HSE06-D3": -0.12, "ωB97M-V": -0.09}, {"member": "NF3", "note": "1.0 per nm²; no bond to the surface; its class is unchecked against measurements", "r²SCAN+rVV10": -0.13, "rev-vdW-DF2": -0.1, "RPBE-D3": -0.08, "HSE06-D3": -0.11, "ωB97M-V": -0.14}, {"member": "SF6", "note": "1.0 per nm²; no bond to the surface; its class is unchecked against measurements", "r²SCAN+rVV10": -0.17, "rev-vdW-DF2": -0.15, "RPBE-D3": -0.16, "HSE06-D3": -0.2, "ωB97M-V": -0.19}, {"member": "ClF3", "note": "1.0 per nm²; no bond to the surface; the search also met a lower product of a reaction, at -6.92 eV in r²SCAN+rVV10; its class is unchecked against measurements", "r²SCAN+rVV10": -0.25, "rev-vdW-DF2": -0.26, "RPBE-D3": -0.24, "HSE06-D3": -0.23, "ωB97M-V": -0.16}, {"member": "XeF2", "note": "1.0 per nm²; no bond to the surface; the search also met a lower product of a reaction, at -5.93 eV in r²SCAN+rVV10; its class is unchecked against measurements", "r²SCAN+rVV10": -0.2, "rev-vdW-DF2": -0.17, "RPBE-D3": -0.19, "HSE06-D3": -0.26, "ωB97M-V": -0.23}], "agreement": {"margin": 0.05, "all methods": {"on_each_member's_sign": {"agree": 5, "disagree": 0}, "on_each_pair's_order": {"agree": 3, "disagree": 1, "too_close_to_tell": 6}}, "rev-vdW-DF2 against r²SCAN+rVV10": {"on_each_member's_sign": {"agree": 5, "disagree": 0}, "on_each_pair's_order": {"agree": 5, "disagree": 0, "too_close_to_tell": 5}, "mean_difference": 0.016, "mean_absolute_difference_as_percent_of_the_mean_size": 11.6, "mean_absolute_difference_in_changes_between_members_as_percent_of_their_mean_size": 28.6}, "RPBE-D3 against r²SCAN+rVV10": {"on_each_member's_sign": {"agree": 5, "disagree": 0}, "on_each_pair's_order": {"agree": 5, "disagree": 0, "too_close_to_tell": 5}, "mean_difference": 0.016, "mean_absolute_difference_as_percent_of_the_mean_size": 9.3, "mean_absolute_difference_in_changes_between_members_as_percent_of_their_mean_size": 28.6}, "HSE06-D3 against r²SCAN+rVV10": {"on_each_member's_sign": {"agree": 5, "disagree": 0}, "on_each_pair's_order": {"agree": 5, "disagree": 0, "too_close_to_tell": 5}, "mean_difference": -0.012, "mean_absolute_difference_as_percent_of_the_mean_size": 16.3, "mean_absolute_difference_in_changes_between_members_as_percent_of_their_mean_size": 60.0}, "ωB97M-V against r²SCAN+rVV10": {"on_each_member's_sign": {"agree": 5, "disagree": 0}, "on_each_pair's_order": {"agree": 4, "disagree": 0, "too_close_to_tell": 6}, "mean_difference": 0.01, "mean_absolute_difference_as_percent_of_the_mean_size": 19.8, "mean_absolute_difference_in_changes_between_members_as_percent_of_their_mean_size": 80.0}}}]}